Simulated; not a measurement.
{"reaction": "TiCl3 + H → TiCl2 + HCl", "what": "Abstraction in the gas: H takes Cl from Ti.", "about": "One reaction of two uncharged molecules in the gas. The first is a precursor for atomic layer or chemical vapour deposition, a fragment of one or the product of its earlier exchanges, and the other a co-reactant, etchant, by-product or radical that it may meet. Such reactions run where doses overlap, and are only analogues of those on a surface. The reaction was listed by rule, so the same pair may react faster in another way, and its molecules may never have been made. Each is taken as a monomer, though some, such as BH3 and many of Al's, dimerise. Formulas show which atoms are joined, and no multiple bonds.", "method": {"program": "PySCF 2.15.1, in Gaussian basis sets with density fitting. Elements beyond Kr have scalar-relativistic core potentials, and lighter ones no relativity.", "search": "The learned potential OrbMol-v2 searched each molecule's shapes, conformers and spins. It sought the path from random guesses with the bonds half made, and by drawing the free molecules together, and followed each saddle down on both sides. Isomers of one complex are taken to interconvert freely.", "structures": "The lowest few forms of each molecule and the lowest path's saddles were relaxed in ωB97X-D3(BJ), in def2-TZVP with def2-SVP on C and H. So were that path's intermediates, and the reactants' complex and the deepest one where the potential binds them by over 34 kJ/mol, in one whole spin. That functional also gave the harmonic vibrations (by finite differences), the dipoles, the Mayer bond orders and the Hirshfeld charges, whose free atoms are spherical, spin-restricted Hartree–Fock ones.", "energies": "Single points on those structures in def2-TZVPD, with no counterpoise correction. ωB97M-V is the main method, and each molecule has the spin that is lowest in it. Open shells are unrestricted, and so is a singlet saddle, pair's complex or molecule with a partly filled d shell, where ωB97X-D3(BJ) finds that lower. Those states were tested for stability only in that functional, from which the others start. The d⁰ molecules of Cr, Ru and Os were tested too, unless a doubt says otherwise, but are taken as open shells only where all four functionals prefer that by 8 kJ/mol or more, since exact exchange favours it. Other singlet molecules are restricted and untested. r²SCAN has no exact exchange, and usually puts barriers too low. Spin–orbit coupling is left out, but for the levels of free O, OH and halogen atoms, which are from separate first-order PBE0 runs in our DFT code.", "CCSD(T)": "On restricted Hartree–Fock orbitals with a frozen core, in def2-TZVPP, plus MP2's change on going to def2-QZVPP. It isn't extrapolated to a complete basis. Transition metals' outer s and p shells, and the d shells of Ga to Br and In to I, are correlated in these valence bases with no counterpoise correction, which overbinds their saddles and complexes (by up to 26 kJ/mol, or 39%, in a few tests in MP2).", "thermal_terms": "Ideal gases at 1 bar, of rigid rotors with unscaled harmonic vibrations, each in one conformer. The entropy of modes under about 100 cm⁻¹ is damped by Grimme's formula. All the methods share these terms.", "rates": "Transition-state theory from the free reactants over each saddle, with Eckart's tunnelling. That is in series with their meeting, as hard spheres 5 Å across, and with the products' parting, by detailed balance with such a meeting (or for a single product, with its falling apart at kT/h). They're forward rates, in the limit of high pressure, with any complex in a steady state. An error of 10 kJ/mol changes one eightfold at 300 °C. The shared entropies' error can be tenfold too, and isn't in the spread."}, "known_errors": ["Against measurements on small molecules, ωB97M-V missed three of our five marks. Its reaction enthalpies are off by 7 kJ/mol on average (8%) in 27 cases with no transition metal, which passed, and by 20 (24%) in 14 with one, which missed. Its 16 rates of abstraction are off threefold on average, which passed. Its 12 other rates are off twentyfold, and their changes between like cases by 106%, which missed. The worst are its only two of transition metals: Ti(NMe2)4 with NH3 is ten million times too slow, for no known reason, and Fe(CO)4 with H2, which changes spin, 20,000 times too fast. Its 20 activation energies are off by 7 kJ/mol (42%), which missed. In that order CCSD(T), which lacks that Ti case, is off by 6%, 16%, elevenfold, eightfold and 21%. Four more cases have no calculated rate. Nearly all the rates are of silanes and germanes, and none is of Mo, W, Ru, Rh or Ir, nor of an exchange between centres, a silylation, an addition to an oxo or a transfer of O.", "In 47 random cases with a rate, most of them small, a separate search from other random starts gave one over ten times higher in 1 (2%), by 300,000 times, and over ten times lower in 2.", "DFT refines only the potential's lowest saddle for a stage, unless that fails. "], "molecules": {"TiCl3": {"spin": "doublet", "reacting_bonds": ["Ti–Cl 2.19 Å, order 1.11"], "dipole_D": 0.0, "symmetry_number": 6}, "H": {"spin": "doublet", "dipole_D": 0.0, "symmetry_number": 1}, "TiCl2": {"spin": "triplet", "other_spins_over_it_kJ_mol": {"singlet, as one determinant that mixes spins (⟨S²⟩ is 0.99 in ωB97M-V), so the pure spin's gap can be twice this": {"ωB97M-V": 33.9, "PW6B95-D3(BJ)": 39.3, "PBE0-D3(BJ)": 40.5, "r²SCAN-D4": 45.0}}, "dipole_D": 0.02, "symmetry_number": 2}, "HCl": {"spin": "singlet", "reacting_bonds": ["H–Cl 1.28 Å, order 0.99"], "dipole_D": 1.26, "symmetry_number": 1}}, "reaction_enthalpy_at_298_K_kJ_mol": {"ωB97M-V": -9.9, "PW6B95-D3(BJ)": 1.0, "PBE0-D3(BJ)": 8.0, "r²SCAN-D4": 27.5, "CCSD(T)": 7.0, "range": "37.4 kJ/mol, 350% of their mean size", "signs": "differ"}, "of_which_zero_point_kJ_mol": 13.0, "reaction_entropy_at_298_K_J_mol_K": 33.9, "ωB97M-V_reaction_free_energy_at_1_bar_kJ_mol": {"100 °C": -22.3, "200 °C": -25.2, "300 °C": -27.8, "400 °C": -30.2}, "paths": [{"whole_spin": "triplet", "tries": 248, "path": "The lowest that one search found. A lower one may exist.", "another_search": "Those tries were in two searches, of which the other gave a path that DFT didn't confirm whole.", "stages": [{"no_saddle_in_DFT": "On the potential the free reactants can fall together into the products' complex with no barrier. ωB97X-D3(BJ) single points at 20 places on that approach, from +1 to -61 kJ/mol over those molecules in their lowest spins, rise by 6 kJ/mol, so there may be a barrier of up to about that, but a search from their top found no saddle of this reaction."}], "lowest_complexes_found": [{"what": "the products' complex", "enthalpy_over_the_free_reactants_at_298_K_kJ_mol": {"ωB97M-V": -57.7, "PW6B95-D3(BJ)": -45.4, "PBE0-D3(BJ)": -42.6, "r²SCAN-D4": -22.0, "range": "35.7 kJ/mol, 85% of their mean size", "signs": "agree"}, "entropy_at_298_K_J_mol_K": -77.5, "parting": ["Ti–Cl 2.57 Å, order 0.37"], "forming": ["H–Cl 1.32 Å, order 0.86"], "charge_on_the_first_reactants_atoms_e": -0.14, "spin_on_them": 2.0}]}], "rates": {"no_saddle": "The methods enter only by the reaction's free energy, so their agreement says nothing of the rate's error.", "°C": [100, 200, 300, 400], "log10_rate_constant_cm3_per_molecule_and_s": {"ωB97M-V": [-8.7, -8.6, -8.6, -8.5], "PW6B95-D3(BJ)": [-8.7, -8.7, -8.6, -8.6], "PBE0-D3(BJ)": [-9.0, -8.9, -8.8, -8.7], "r²SCAN-D4": [-11.5, -10.7, -10.2, -9.8], "CCSD(T)": [-8.9, -8.8, -8.7, -8.7], "range": [2.8, 2.1, 1.6, 1.3]}, "ωB97M-V_log10_chance_per_collision": [0.0, 0.0, 0.0, 0.0], "ωB97M-V_limited_at_300_°C_by": "the reactants' meeting, so this is only a ceiling, and the need to line up can make the real rate far lower"}, "notes_on_the_results": {"doubts": ["A stage of the triplet path has no saddle in DFT, and its rate takes that stage to be no bottleneck."]}, "run_times": ["search over shapes, conformers and spins, with the learned potential OrbMol-v2, 3 runs (2 to 4 atoms): 10 to 14 s each on 4 vCPUs (AMD EPYC, Intel Xeon).", "ωB97X-D3(BJ) relaxations and vibrations, and single points in four functionals, in PySCF, 2 runs (3 to 4 atoms): 336 to 411 s each on 16 vCPUs (AMD EPYC).", "ωB97X-D3(BJ) relaxations and vibrations, and single points in four functionals, in PySCF, 2 runs (1 to 2 atoms): 3 to 8 s each on 4 vCPUs (AMD EPYC).", "search for a reaction's path, with the learned potential OrbMol-v2, 2 runs (5 atoms): 85 to 116 s each on 16 vCPUs (AMD EPYC).", "ωB97X-D3(BJ) saddle search and vibrations, and single points in four functionals, in PySCF (5 atoms): 2,146 s on 8 vCPUs (AMD EPYC).", "ωB97X-D3(BJ) relaxation of a complex, its vibrations, and single points in four functionals, in PySCF, 4 runs (5 atoms): 294 to 477 s each on 8 vCPUs (AMD EPYC, Intel Xeon).", "ωB97X-D3(BJ) single points along a path, and a saddle search from its top, in PySCF (5 atoms): 895 s on 8 vCPUs (AMD EPYC).", "CCSD(T) in a triple-zeta basis, and MP2 in that and a quadruple-zeta one, in PySCF (4 atoms): 815 s on 8 vCPUs (AMD EPYC).", "CCSD(T) in a triple-zeta basis, and MP2 in that and a quadruple-zeta one, in PySCF, 3 runs (1 to 3 atoms): 2 to 241 s each on 4 vCPUs (AMD EPYC)."]}